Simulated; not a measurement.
{"series": "Core-level shifts of the host's atoms around a guest on a site of Si next to P on a site of Si in hafnon, HfSiO₄", "what_changes": "the guest and the charge, and with them at times the shape or the kind of site", "about": "These values are gathered from the members' own records, and the series may have further members that aren't given here. A pair of members is compared in the methods that have both. The methods disagree on it if two put it in opposite orders, each by more than any stated margin, and it's otherwise too close to tell if one is within that margin. Signs are counted likewise. A percentage is null where the mean size is within the margin. Agreement between methods doesn't show that they're right.", "quantities": [{"quantity": "the O 1s shift of any O that is bonded to H, or else of the defect's own O, or else of the one whose bonds it changes most, or if our count of bonds finds none, of the one within 5.5 Å that has the largest initial-state shift, against its own site in the perfect crystal (or, if it's on none, the mean of the sites), in eV", "methods_and_checks": ["Each is a ΔSCF shift in VASP, with a whole core hole, on r²SCAN's structure in a cell of 180 sites, and is positive for a higher binding energy. A small v is a vacancy. This method missed its lab check: r²SCAN's shifts of hosts' atoms were a mean 56% off those measured for the same bonds at surfaces, at interfaces and in films, mostly too large at charged defects and too small at neutral ones, and its shifts of guests were 89% off. That of Si–H in silicon had the wrong sign, and no metal's line was checked."], "members": [{"member": "Al_Si–P_Si(0)", "note": "The O is on or near a site of its own, 1.5 Å from the nearest part of the defect, and has 1 P at 1.55 Å and 2 Hf at 2.20 to 2.36 Å. Another O's initial-state shift in r²SCAN is the other way, -0.83 eV against this one's +0.99.", "r²SCAN": 1.14, "HSE06": 1.15, "PBEsol": 1.07}, {"member": "B_Si–P_Si(0)", "note": "The O is on or near a site of its own, 1.5 Å from the nearest part of the defect, and has 1 P at 1.54 Å and 2 Hf at 2.22 to 2.32 Å.", "r²SCAN": 1.19, "HSE06": 1.2, "PBEsol": 1.12}, {"member": "P_Si–P_Si(0)", "note": "The O is on or near a site of its own, 1.5 Å from the nearest part of the defect, and has 1 P at 1.55 Å and 2 Hf at 2.22 to 2.34 Å. Another O's initial-state shift in r²SCAN is the other way, -1.80 eV against this one's +1.05.", "r²SCAN": 1.2, "HSE06": 1.2, "PBEsol": 1.12}], "agreement": {"margin": 0.1, "all methods": {"on_each_member's_sign": {"agree": 3, "disagree": 0}, "on_each_pair's_order": {"agree": 0, "disagree": 0, "too_close_to_tell": 3}}, "HSE06 against r²SCAN": {"on_each_member's_sign": {"agree": 3, "disagree": 0}, "on_each_pair's_order": {"agree": 0, "disagree": 0, "too_close_to_tell": 3}, "mean_difference": 0.00667, "mean_absolute_difference_as_percent_of_the_mean_size": 0.6, "mean_absolute_difference_in_changes_between_members_as_percent_of_their_mean_size": null}, "PBEsol against r²SCAN": {"on_each_member's_sign": {"agree": 3, "disagree": 0}, "on_each_pair's_order": {"agree": 0, "disagree": 0, "too_close_to_tell": 3}, "mean_difference": -0.0733, "mean_absolute_difference_as_percent_of_the_mean_size": 6.2, "mean_absolute_difference_in_changes_between_members_as_percent_of_their_mean_size": null}}}]}